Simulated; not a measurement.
{"material": "amorphous Sb₁₇Se₈₃", "family": "chalcogenide glasses", "design": {"Ge": 0, "As": 0, "Sb": 17, "Si": 0, "Ga": 0, "chalcogens": {"Se": 100}}, "nominal_atomic_percent": {"Sb": 17, "Se": 83.0}, "method": "One small cell of this glass. Two learned potentials were used, both NEPs fitted to r²SCAN-D3. The second is the first, fitted further with 1,739 structures of Sb with S, Se or Te. The second quenched this cell from the melt, at the density of its own larger glasses. The first's quench, which is also among the runs, only gave the glass's own record its density. r²SCAN-D3 in the DFT code relaxed the atoms without spin, with the volume held, and HSE06 was run on the result. A gap lies between a cell's highest filled and lowest empty levels at Γ. The gap without tail states leaves about four orbitals per hundred atoms out of each band. The formation energy is from the elements' crystals, with no correction. The quench is many orders of magnitude faster than any real melt's, and the glass has no hydrogen or pores, so a deposited film may be denser or lighter. This composition may crystallise or unmix when it is really melted. The potentials' structures are approximate, which can leave the gaps a little too narrow, and the second's haven't been compared with measurements. No glass with Sb and without Ge was compared with measurements.", "check_against_measurements": "None of these values has been checked against measurements.", "atoms_in_the_cell": {"Sb": 14, "Se": 68}, "shows_crystalline_order": false, "formation_energy_ev_per_atom": -0.025, "r2scan_gap_ev": null, "r2scan_gap_without_tail_states_ev": 1.648, "hse06_gap_ev": null, "hse06_gap_without_tail_states_ev": 2.178, "relaxation": {"converged": true, "largest_force_left_ev_per_angstrom": 0.047}, "structure_from_the_learned_potential": {"cubic_cell_side_angstrom": 13.779, "positions_angstrom": {"Sb": [[11.397, 9.41, 6.761], [8.702, 3.607, 4.059], [10.213, 11.92, 2.193], [12.367, 5.472, 7.088], [9.365, 13.629, 8.24], [4.74, 4.406, 3.576], [7.81, 7.254, 4.982], [2.454, 6.101, 13.388], [2.189, 7.455, 4.011], [11.457, 0.943, 4.908], [13.21, 10.294, 0.525], [8.769, 5.068, 7.914], [1.165, 2.848, 4.632], [12.764, 10.453, 10.495]], "Se": [[10.819, 0.85, 10.201], [4.567, 2.933, 12.266], [2.094, 9.83, 2.758], [6.777, 9.911, 1.261], [12.952, 7.902, 11.06], [5.157, 1.543, 5.946], [6.269, 5.229, 5.596], [2.486, 0.277, 8.169], [13.272, 7.729, 13.37], [9.592, 7.287, 0.65], [2.698, 10.464, 10.985], [2.881, 4.588, 5.44], [4.062, 3.225, 9.976], [11.582, 9.751, 2.489], [0.833, 4.472, 8.09], [7.261, 8.394, 11.747], [3.291, 9.336, 0.792], [13.378, 7.839, 7.359], [6.686, 10.943, 8.374], [7.971, 10.638, 11.669], [4.883, 5.011, 13.23], [2.124, 0.138, 12.61], [3.135, 0.304, 5.892], [6.47, 1.24, 2.505], [13.067, 4.311, 12.017], [4.845, 0.033, 1.271], [7.386, 4.743, 10.113], [3.359, 8.354, 7.501], [8.484, 1.985, 12.968], [9.989, 5.839, 4.504], [10.568, 10.223, 9.095], [5.236, 5.102, 9.255], [0.219, 0.864, 7.89], [2.484, 6.808, 10.854], [10.533, 2.195, 2.817], [6.52, 0.18, 4.612], [7.612, 4.328, 1.722], [4.239, 6.766, 2.571], [9.855, 1.944, 6.759], [12.934, 11.551, 6.515], [12.694, 0.93, 0.54], [0.03, 2.687, 9.372], [9.317, 7.365, 12.103], [8.373, 7.63, 7.533], [4.87, 8.967, 5.802], [11.437, 4.078, 13.704], [13.198, 4.712, 3.867], [7.508, 6.708, 1.537], [7.088, 0.829, 9.125], [2.781, 11.355, 13.194], [2.251, 2.361, 2.262], [11.372, 11.01, 12.618], [2.97, 0.154, 2.659], [5.638, 11.128, 6.255], [9.641, 0.126, 12.097], [13.666, 0.074, 12.28], [7.919, 10.775, 3.093], [9.642, 3.825, 12.156], [10.114, 12.521, 4.726], [0.335, 6.356, 2.474], [1.206, 10.71, 5.754], [5.657, 12.781, 9.429], [10.967, 5.327, 9.266], [2.228, 10.372, 7.874], [1.278, 3.756, 13.094], [6.782, 11.638, 13.419], [13.103, 13.098, 2.114], [4.043, 8.504, 11.151]]}}, "structure_relaxed_by_dft": {"cubic_cell_side_angstrom": 13.779, "positions_angstrom": {"Sb": [[11.27, 9.239, 6.522], [8.774, 3.377, 4.477], [9.769, 11.744, 2.191], [12.432, 5.291, 7.009], [9.958, 13.774, 8.302], [4.565, 4.283, 3.628], [7.408, 6.993, 5.024], [1.867, 6.726, 13.231], [2.214, 7.472, 4.076], [11.715, 0.516, 4.685], [13.221, 10.823, 0.343], [8.599, 5.125, 8.067], [0.863, 2.851, 3.947], [12.784, 10.134, 10.147]], "Se": [[10.953, 1.236, 10.343], [4.495, 3.312, 12.581], [1.957, 9.538, 2.346], [6.428, 9.41, 2.033], [12.819, 7.615, 10.964], [4.794, 1.747, 5.774], [6.01, 4.892, 5.746], [2.508, 0.086, 8.087], [13.17, 7.798, 13.253], [9.548, 7.194, 1.481], [3.946, 10.828, 10.958], [2.434, 4.493, 5.199], [4.393, 3.491, 10.169], [11.668, 9.962, 2.26], [0.815, 4.888, 8.444], [8.154, 8.464, 11.971], [3.221, 8.915, 0.468], [13.367, 7.739, 6.854], [7.174, 11.046, 7.798], [8.382, 10.63, 12.917], [4.325, 5.386, 13.51], [2.631, 0.115, 12.174], [3.003, 0.196, 5.781], [6.432, 0.772, 2.675], [12.479, 4.252, 12.086], [4.748, 13.247, 1.665], [7.528, 5.448, 10.424], [3.16, 8.412, 7.675], [8.031, 1.832, 12.548], [9.761, 5.763, 4.776], [10.524, 9.714, 8.951], [5.266, 5.582, 9.792], [0.344, 1.024, 8.009], [2.36, 7.505, 10.758], [10.736, 2.29, 3.081], [6.631, 0.465, 5.008], [7.635, 3.828, 2.102], [4.362, 6.767, 2.84], [10.938, 1.869, 6.803], [12.769, 11.424, 6.56], [13.024, 1.055, 13.569], [0.359, 2.84, 9.482], [9.912, 7.29, 12.943], [7.934, 7.572, 7.5], [4.77, 8.859, 5.871], [11.013, 3.943, 0.2], [13.041, 4.644, 2.958], [7.48, 6.166, 1.782], [7.541, 0.952, 8.246], [2.873, 11.67, 12.978], [2.213, 2.305, 1.796], [11.464, 11.046, 12.178], [2.625, 0.052, 2.446], [5.463, 11.019, 6.098], [9.678, 0.229, 12.011], [0.291, 0.098, 11.752], [8.018, 10.318, 3.54], [9.137, 3.925, 12.576], [9.694, 12.671, 4.672], [0.385, 6.649, 2.384], [1.134, 10.936, 5.819], [6.56, 12.788, 9.194], [10.932, 5.489, 9.088], [2.346, 10.549, 7.861], [0.839, 4.23, 12.879], [6.315, 10.869, 0.23], [12.721, 13.194, 1.508], [4.403, 8.588, 11.314]]}}, "notes_on_the_results": {"why_null": "Values of r2scan_gap_ev and hse06_gap_ev that aren't known to be sound are left out."}, "run_times": ["the first learned potential's quench at 0.5 K/ps in LAMMPS, 4 melts to a run, 4 runs (400 atoms): 4,212 to 4,271 s each on 4 vCPUs (AMD EPYC).", "the second learned potential's quench at 0.5 K/ps in LAMMPS, 16 melts to a run: 6,774 s on 16 vCPUs (AMD EPYC).", "the second learned potential's quench of small cells in LAMMPS, 6 cells to a run: 83 s on 8 vCPUs (Intel Xeon).", "r²SCAN-D3 relaxation of the atoms in the DFT code, 6 cells to a run: 576 s on 16 vCPUs (Intel Xeon).", "HSE06 single point, 6 cells to a run: 261 s on 16 vCPUs (Intel Xeon).", "r²SCAN-D3 single point, 6 cells to a run: 98 s on 16 vCPUs (Intel Xeon)."]}